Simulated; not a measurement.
{"series": "Ordered monolayers: R = 12,12,12-trifluorododecyl; bare Ag(111); 4.63 molecules per nm²", "what_changes": "the head", "about": "These values are gathered from the members' own records, and the series may have further members that aren't given here. A pair of members is compared in the methods that have both. The methods disagree on it if two put it in opposite orders, each by more than any stated margin, and it's otherwise too close to tell if one is within that margin. Signs are counted likewise. A percentage is null where the mean size is within the margin. Agreement between methods doesn't show that they're right.", "quantities": [{"quantity": "the energy of the equation, per molecule, in eV", "methods_and_checks": ["Plane-wave PAW DFT in VASP 6.6.1, at 0 K with no vibrations. rev-vdW-DF2 relaxed the structures, and r²SCAN+rVV10, optB88-vdW and BEEF-vdW are single points on those. These calculations missed our marks against measured monolayers, as their changes of work function are off by 69 to 87%, mostly too negative, and their energies are unchecked. A second, harder search of 55 random layers found a packing over 0.1 eV lower for 3 of them, by up to 0.3 eV (16%). It moved their changes of work function, which depend strongly on the packing, by about 0.14 eV (12%) on average, and by up to 1.6 eV."], "members": [{"member": "R–COOH → RCOO* + ½ H₂", "rev-vdW-DF2": -1.17, "r²SCAN+rVV10": -1.47, "optB88-vdW": -1.76, "BEEF-vdW": -0.75}, {"member": "R–PO(OH)₂ → RPO₃H* + ½ H₂", "rev-vdW-DF2": -2.01, "r²SCAN+rVV10": -2.39, "optB88-vdW": -2.63, "BEEF-vdW": -1.35}, {"member": "R–SH → RS* + ½ H₂", "rev-vdW-DF2": -1.69, "r²SCAN+rVV10": -1.89, "optB88-vdW": -2.15, "BEEF-vdW": -1.09}], "agreement": {"margin": 0.1, "all methods": {"on_each_member's_sign": {"agree": 3, "disagree": 0}, "on_each_pair's_order": {"agree": 3, "disagree": 0}}, "r²SCAN+rVV10 against rev-vdW-DF2": {"on_each_member's_sign": {"agree": 3, "disagree": 0}, "on_each_pair's_order": {"agree": 3, "disagree": 0}, "mean_difference": -0.293, "mean_absolute_difference_as_percent_of_the_mean_size": 18.1, "mean_absolute_difference_in_changes_between_members_as_percent_of_their_mean_size": 21.4}, "optB88-vdW against rev-vdW-DF2": {"on_each_member's_sign": {"agree": 3, "disagree": 0}, "on_each_pair's_order": {"agree": 3, "disagree": 0}, "mean_difference": -0.557, "mean_absolute_difference_as_percent_of_the_mean_size": 34.3, "mean_absolute_difference_in_changes_between_members_as_percent_of_their_mean_size": 19.0}, "BEEF-vdW against rev-vdW-DF2": {"on_each_member's_sign": {"agree": 3, "disagree": 0}, "on_each_pair's_order": {"agree": 3, "disagree": 0}, "mean_difference": 0.56, "mean_absolute_difference_as_percent_of_the_mean_size": 34.5, "mean_absolute_difference_in_changes_between_members_as_percent_of_their_mean_size": 28.6}}}, {"quantity": "the change of work function, in eV", "methods_and_checks": ["Plane-wave PAW DFT in VASP 6.6.1, at 0 K with no vibrations. rev-vdW-DF2 relaxed the structures, and r²SCAN+rVV10, optB88-vdW and BEEF-vdW are single points on those. These calculations missed our marks against measured monolayers, as their changes of work function are off by 69 to 87%, mostly too negative, and their energies are unchecked. A second, harder search of 55 random layers found a packing over 0.1 eV lower for 3 of them, by up to 0.3 eV (16%). It moved their changes of work function, which depend strongly on the packing, by about 0.14 eV (12%) on average, and by up to 1.6 eV."], "members": [{"member": "R–COOH → RCOO* + ½ H₂", "rev-vdW-DF2": 1.09, "r²SCAN+rVV10": 1.18, "optB88-vdW": 1.11, "BEEF-vdW": 1.34}, {"member": "R–PO(OH)₂ → RPO₃H* + ½ H₂", "rev-vdW-DF2": 0.77, "r²SCAN+rVV10": 0.84, "optB88-vdW": 0.78, "BEEF-vdW": 1.0}, {"member": "R–SH → RS* + ½ H₂", "rev-vdW-DF2": 0.61, "r²SCAN+rVV10": 0.7, "optB88-vdW": 0.63, "BEEF-vdW": 0.86}], "agreement": {"margin": 0.3, "all methods": {"on_each_member's_sign": {"agree": 3, "disagree": 0}, "on_each_pair's_order": {"agree": 2, "disagree": 0, "too_close_to_tell": 1}}, "r²SCAN+rVV10 against rev-vdW-DF2": {"on_each_member's_sign": {"agree": 3, "disagree": 0}, "on_each_pair's_order": {"agree": 2, "disagree": 0, "too_close_to_tell": 1}, "mean_difference": 0.0833, "mean_absolute_difference_as_percent_of_the_mean_size": 10.1, "mean_absolute_difference_in_changes_between_members_as_percent_of_their_mean_size": 4.2}, "optB88-vdW against rev-vdW-DF2": {"on_each_member's_sign": {"agree": 3, "disagree": 0}, "on_each_pair's_order": {"agree": 2, "disagree": 0, "too_close_to_tell": 1}, "mean_difference": 0.0167, "mean_absolute_difference_as_percent_of_the_mean_size": 2.0, "mean_absolute_difference_in_changes_between_members_as_percent_of_their_mean_size": 2.1}, "BEEF-vdW against rev-vdW-DF2": {"on_each_member's_sign": {"agree": 3, "disagree": 0}, "on_each_pair's_order": {"agree": 2, "disagree": 0, "too_close_to_tell": 1}, "mean_difference": 0.243, "mean_absolute_difference_as_percent_of_the_mean_size": 29.6, "mean_absolute_difference_in_changes_between_members_as_percent_of_their_mean_size": 4.2}}}]}